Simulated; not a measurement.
{"material": "amorphous Si₆₈Mg₃₂ oxynitride with 18% N", "family": "silicate, aluminate and oxynitride glasses", "design": {"Al": 0, "Mg": 32, "Sr": 0, "La": 0, "Y": 0, "Sc": 0, "Ta": 0, "Ti": 0, "nitrogen": 18}, "nominal_atomic_percent": {"Si": 26.76, "Mg": 12.59, "O": 49.73, "N": 10.92}, "method": "One small cell of this glass, which a learned potential quenched from the melt. r²SCAN in the DFT code relaxed the atoms without spin, in a cell whose volume the potential had set, and HSE06 was run on the result. A gap lies between a cell's highest filled and lowest empty levels at Γ, so tail and defect states count. The formation energy is from the elements' crystals and O₂ and N₂ molecules, with no correction. The quench is many orders of magnitude faster than any real melt's, and the glass has no hydrogen or pores, so a deposited film may be denser or lighter. This composition may crystallise, unmix or lose nitrogen when it is really melted.", "check_against_measurements": "None of these values has been checked against measurements.", "atoms_in_the_cell": {"Mg": 10, "N": 8, "O": 40, "Si": 21}, "shows_crystalline_order": false, "formation_energy_ev_per_atom": -2.548, "r2scan_gap_ev": 3.524, "hse06_gap_ev": 4.502, "relaxation": {"converged": true, "steps": 8, "energy_change_ev": -0.081, "largest_force_left_ev_per_angstrom": 0.048}, "structure_from_the_learned_potential": {"cubic_cell_side_angstrom": 10.025, "positions_angstrom": {"Mg": [[3.193, 7.85, 4.409], [8.213, 7.511, 6.529], [8.738, 8.817, 1.759], [8.718, 2.712, 1.69], [1.759, 9.047, 9.515], [6.533, 7.878, 9.333], [1.682, 7.757, 6.802], [3.724, 0.377, 7.696], [1.53, 1.95, 3.882], [6.502, 7.554, 3.858]], "N": [[6.317, 9.363, 3.054], [2.355, 0.754, 2.361], [3.354, 4.862, 7.609], [5.056, 1.017, 1.253], [4.958, 2.882, 6.204], [0.723, 0.953, 5.455], [8.357, 4.507, 2.526], [4.061, 5.604, 1.225]], "O": [[3.694, 7.952, 6.282], [1.619, 9.784, 7.677], [5.445, 4.426, 9.249], [1.849, 4.892, 0.02], [9.75, 2.594, 3.418], [8.18, 6.988, 8.357], [1.15, 8.863, 3.822], [5.261, 6.851, 8.123], [2.04, 6.414, 5.025], [0.584, 5.883, 8.018], [1.979, 4.736, 2.805], [6.214, 4.972, 6.82], [4.695, 7.064, 3.387], [8.778, 9.841, 3.905], [4.802, 2.219, 3.652], [6.592, 1.012, 5.17], [2.532, 2.157, 7.239], [0.562, 9.044, 1.141], [3.93, 0.451, 5.587], [10.015, 2.054, 7.861], [7.254, 1.749, 2.732], [7.669, 3.67, 5.068], [6.411, 7.782, 5.851], [2.691, 7.942, 2.11], [2.442, 3.721, 5.153], [4.98, 8.204, 0.922], [9.818, 8.374, 5.966], [2.412, 7.3, 8.77], [3.0, 0.544, 9.707], [7.418, 2.581, 7.469], [8.144, 7.203, 2.705], [3.186, 2.965, 1.139], [7.235, 9.241, 0.549], [5.873, 3.628, 1.664], [6.747, 5.992, 0.848], [5.4, 9.283, 7.922], [8.477, 2.095, 9.98], [8.754, 4.34, 8.694], [9.305, 6.194, 0.499], [0.036, 4.816, 4.741]], "Si": [[5.037, 5.251, 7.919], [2.715, 4.509, 1.349], [5.692, 2.181, 2.302], [7.264, 0.456, 3.799], [8.665, 2.711, 8.535], [1.683, 9.264, 2.308], [6.646, 3.463, 6.344], [1.626, 5.009, 4.42], [5.165, 8.053, 6.908], [8.921, 3.905, 3.981], [4.124, 7.175, 1.883], [5.544, 4.888, 0.752], [1.12, 1.214, 7.044], [5.89, 9.537, 1.44], [3.318, 3.442, 6.559], [4.999, 1.519, 5.134], [9.199, 5.855, 8.919], [0.082, 9.564, 4.898], [3.326, 1.295, 1.075], [2.129, 5.707, 8.654], [8.206, 5.913, 1.721]]}}, "structure_relaxed_by_dft": {"cubic_cell_side_angstrom": 10.025, "positions_angstrom": {"Mg": [[3.228, 7.804, 4.38], [8.223, 7.57, 6.558], [8.759, 8.761, 1.701], [8.734, 2.668, 1.678], [1.762, 9.078, 9.49], [6.488, 7.902, 9.33], [1.72, 7.816, 6.781], [3.743, 0.429, 7.7], [1.554, 1.929, 3.882], [6.515, 7.553, 3.87]], "N": [[6.265, 9.363, 3.082], [2.376, 0.736, 2.353], [3.353, 4.879, 7.582], [5.068, 1.017, 1.239], [4.957, 2.887, 6.198], [0.737, 0.953, 5.455], [8.375, 4.489, 2.518], [4.071, 5.601, 1.231]], "O": [[3.705, 7.968, 6.241], [1.62, 9.805, 7.667], [5.453, 4.449, 9.234], [1.857, 4.908, 0.019], [9.767, 2.574, 3.406], [8.171, 6.977, 8.358], [1.096, 8.878, 3.798], [5.242, 6.86, 8.109], [2.025, 6.424, 5.003], [0.564, 5.859, 8.037], [1.957, 4.74, 2.787], [6.22, 4.971, 6.814], [4.736, 7.01, 3.395], [8.733, 9.833, 3.957], [4.822, 2.207, 3.649], [6.578, 1.013, 5.194], [2.515, 2.193, 7.236], [0.598, 9.024, 1.125], [3.904, 0.479, 5.592], [10.003, 2.063, 7.859], [7.255, 1.729, 2.736], [7.675, 3.66, 5.07], [6.426, 7.794, 5.863], [2.72, 7.924, 2.202], [2.439, 3.728, 5.13], [4.964, 8.218, 0.936], [9.842, 8.383, 5.979], [2.409, 7.306, 8.741], [3.014, 0.565, 9.69], [7.406, 2.59, 7.477], [8.15, 7.201, 2.722], [3.174, 2.966, 1.143], [7.228, 9.219, 0.557], [5.879, 3.614, 1.644], [6.744, 5.998, 0.869], [5.399, 9.291, 7.913], [8.469, 2.03, 9.969], [8.721, 4.321, 8.775], [9.286, 6.233, 0.514], [0.036, 4.797, 4.732]], "Si": [[5.042, 5.263, 7.9], [2.723, 4.513, 1.348], [5.707, 2.173, 2.296], [7.232, 0.447, 3.82], [8.65, 2.691, 8.549], [1.689, 9.25, 2.314], [6.644, 3.459, 6.34], [1.616, 5.018, 4.406], [5.16, 8.069, 6.897], [8.931, 3.872, 3.971], [4.149, 7.169, 1.906], [5.555, 4.889, 0.752], [1.113, 1.234, 7.043], [5.894, 9.534, 1.457], [3.316, 3.459, 6.54], [4.988, 1.516, 5.138], [9.178, 5.841, 8.943], [0.069, 9.579, 4.902], [3.342, 1.29, 1.068], [2.113, 5.717, 8.644], [8.208, 5.906, 1.747]]}}, "run_times": ["a learned potential's quench at 7 K/ps in LAMMPS, 4 melts to a run, 4 runs (399 to 404 atoms): 3,985 to 4,316 s each on 4 vCPUs (AMD EPYC).", "a learned potential's quench of 6 small cells in LAMMPS (79 atoms): 214 s on 4 vCPUs (AMD EPYC).", "r²SCAN relaxation, 6 runs (79 to 81 atoms): 22 to 37 s each on 16 vCPUs (AMD EPYC).", "r²SCAN single point, 6 runs (79 to 81 atoms): 5 to 11 s each on 16 vCPUs (AMD EPYC).", "HSE06 single point, 6 runs (79 to 81 atoms): 14 to 31 s each on 16 vCPUs (AMD EPYC, Intel Xeon)."]}